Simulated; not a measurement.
{"formula": "Li3GdAt6", "space_group": "C2", "property": "magnetic ordering temperature, exchange couplings and magnons", "method": {"name": "r²SCAN+rVV10 fit to collinear orders' energies, with a classical Monte Carlo", "program": "The DFT code and UppASD 6.0.2", "known_error": "Our tests had too few crystals with such spins to give its error."}, "notes": ["These values belong to the calculated collinear order, which may well not be the real one, and another order would have others.", "The couplings are from the energies of collinear orders, with the relaxed crystal held. 14 runs were made, in cells of up to 40 atoms. The k-meshes have 9 to 18 points.", "The model leaves out anisotropy, which can hold a collinear order against a small gain.", "The Curie–Weiss temperature is much rougher than an ordering temperature, and can have the wrong sign where couplings compete.", "A coupling's neighbours are the number of such pairs that an atom of its first site has, on average.", "With the same couplings, quantum spins S would have mean-field and Curie–Weiss temperatures (S + 1)/S times as large as these classical ones.", "The model leaves out the spins' dipolar energy, which matters where they order at a few kelvin.", "The values leave out spin–orbit coupling.", "The remaining notes are on the crystal's structure and ground state.", "Nearly all the compounds of At from which the hull is built are copies of like elements' compounds, so a missing competing phase is likelier than usual.", "Spin–orbit coupling, left out unless a result names it, is strong in At. In our r²SCAN tests it raised four astatides' formation energies by 0.2 eV per At atom, lowered KAtF₄'s by as much, and narrowed the astatides' gaps by up to 0.9 eV.", "The gap in r²SCAN+rVV10 is typically 20 to 30% too narrow, by our tests.", "With spin–orbit coupling a gap in r²SCAN+rVV10 is usually too narrow, so it needn't be nearer the real one than the gap without.", "r²SCAN+rVV10 can choose the wrong magnetic order, or give one to a crystal that really has none."], "caution": "Some of these results are doubtful; see the notes after them.", "values": {"curie_temperature_K": null, "mean_field_temperature_K": null, "curie_weiss_temperature_K": -0.91, "model_keeps_the_order": false, "magnon_bandwidth_meV": null, "mean_spins_with_what_they_induce_μB": {"Gd": 7.0}, "chief_couplings": [{"pair": "Gd–Gd", "distance_Å": 7.6, "neighbours": 8, "J_meV": -0.02}, {"pair": "Gd–Gd", "distance_Å": 8.82, "neighbours": 2, "J_meV": -0.04}]}, "structure": {"cell": {"a": 7.596, "b": 13.176, "c": 7.601, "beta": 109.09}, "sites": [["Li", "2a", 0, 0, 0], ["Li", "2a", 0, 0.3458, 0], ["Li", "2b", 0, 0.8275, 0.5], ["Gd", "2a", 0, 0.6761, 0], ["At", "4c", 0.2484, 0.845, 0.2578], ["At", "4c", 0.2413, 0.1782, 0.2492], ["At", "4c", 0.2521, 0.507, 0.2486]], "relaxed_in": "r²SCAN+rVV10", "starting_structure": "a guess, made by putting other elements into another crystal's structure, with its cell estimated from like compounds, by learned potentials and a fit to DFT's volumes"}, "ground_state": {"method": "r²SCAN+rVV10", "program": "dft", "energy_above_hull_meV_per_atom": 2, "magnetic_order": "ferromagnetic", "kind_of_order_is_decided_in_this_method": false}, "notes_on_the_results": {"notes": ["They are fitted to E = −Σ J e·e over pairs of unit vectors, so a positive J favours parallel spins. There are 4 couplings, out to 8.8 Å, which take in those of longer bonds. The fit misses the energies by 0.01 meV per spin, where those energies span 0.20 meV per spin. One of the orders lies 0.18 meV per spin below the calculated order.", "All of one atom's couplings add up to: Gd −0.24 meV.", "Cooled in UppASD, the model ends in another collinear order, 0.20 meV per spin below this order. In that state the Gd–Gd pairs at 7.60 Å that are parallel in this order have a mean cosine of −0.50, and the Gd–Gd pairs at 8.82 Å that are parallel in this order have a mean cosine of −1.00.", "In a classical Monte Carlo (UppASD) the cooled state orders at 0.47 K, against 0.66 K in mean field. Since that state isn't the collinear order that was calculated, neither of its temperatures is given as a value. The order's stiffness depends on distant couplings, which stand in for all longer ones, so the Monte Carlo's figure is rough.", "The remaining notes are on the crystal's structure and ground state.", "The magnetic order is undecided, since the lowest states are too close to rank with confidence. The spins lie 7.6 Å or more apart and hardly couple, so they would be paramagnetic at all but the lowest temperatures."]}, "run_times": {"this_property": ["r²SCAN+rVV10 single point, 14 runs (spin-polarised): from 69 s (20 atoms, 12 k-points) to 6.6 min (40 atoms, 9 k-points) on 16 vCPUs (Intel Xeon), summing to 40 min.", "UppASD, classical Heisenberg Monte Carlo temperature scan with the model's ground state (1 spin and 5 couplings per cell, supercells of some thousands of spins): 24 s on 16 vCPUs (AMD EPYC).", "Together these used 11 vCPU-hours."]}}